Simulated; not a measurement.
{"property": "ideal shear strength", "host": "GaSb", "host_structure": "zinc-blende", "load": "shear on (0 0 1) along [1 0 0]", "series": ["Ideal strengths of zinc-blende GaSb", "The ideal strength of zinc-blende crystals in shear on (0 0 1) along [1 0 0]"], "definition": "The crystal's (0 0 1) planes, whose normal is z, are sheared evenly towards [1 0 0], which is x, with its atoms and the other five stresses relaxed. The ideal strength is the first peak of the true stress against the engineering strain, along a path that keeps the cell's periodicity and the symmetry that the load leaves. It is an upper bound for a crystal with no defects, and real ones usually fail far below it.", "method": "r²SCAN, PBEsol and RPBE each relaxed the crystal and followed its own path, in VASP 6.6.1 (a patched build), in a cell of 2 atoms with 4,096 k-points and Gaussian smearing of 0.1 eV. All values are from plane waves to 600 eV and the PAW datasets Ga_h and Sb_d_GW. Stresses were corrected for the basis's Pulay stress. An optimiser of ours relaxed whatever the load's symmetry leaves free, until what was left should change the stress by about 1% or 0.02 GPa, though a point, even the peak, can be some 6% high where the crystal is about to give way. The highest point was then nudged, within that symmetry, and relaxed again more tightly. A fall of under 2% or 0.03 GPa isn't counted as a peak. The peak is the highest calculated point, so its strain can be off by half a step, and its stress can be about 2% low. HSE06 is a single point at r²SCAN's peak, on 125 k-points. Its stress is the slope of its energy along that path, with r²SCAN's change to the finer mesh added, so it only estimates its own peak. The runs had no spin, and at the highest stress a start from parallel moments found no lower state. r²SCAN's path was tested near its highest stress, and further back if it was unstable there. The test took the phonons by finite displacements (Phonopy), at the 4 wavevectors of a supercell of 8 atoms with 160 k-points, and long waves in every direction from the elastic constants under that stress. It misses instabilities at other wavevectors, and any that has healed by that strain. Wavevectors are in the conventional cell's reciprocal vectors. Gaps are those on the k-mesh. There is no spin–orbit coupling, zero-point motion or temperature.", "known_errors": "On the cases calculated so far, the main method missed its check against published measurements, most of them taken from abstracts or at second hand: a crystal's lowest limit in shear differed from the stress at an indenter's first pop-in by 38% (1.9 GPa) at the median of 22 crystals, and was the higher in 12, and the order was right in 83% of the pairs whose measurements differ by over 30%. In a sample of cases, a finer k-mesh with less smearing moved most peaks by under 1%, but several metals' by up to 7%. Where a curve pauses, the mesh can also decide whether that pause counts as the first peak, and so change the value severalfold. Single points in a second code, our DFT code, on the same structures gave most peak stresses within 2%, and all over 1 GPa within 6%. Where PBEsol's peak was estimated in the same way as HSE06's, as a test, it missed that functional's own by 1% at the median, but by over 10% in a few cases.", "doubts": ["Some of these results are doubtful; see the notes after them."], "peak_stress_GPa": {"r2SCAN": 7.8, "PBEsol": 6.11, "RPBE": 6.21, "HSE06": 8.21}, "agreement": "The methods span 2.1 GPa, or 30% of their mean size.", "strain_at_the_peak_percent": {"r2SCAN": 24.5, "PBEsol": 22.6, "RPBE": 24.5}, "how_the_path_ends": {"r2SCAN, PBEsol and RPBE": "The stress passes through a smooth peak."}, "earlier_instability": "In r²SCAN no tested phonon or long wave is clearly unstable at a strain of 24.5%, where the stress is 100% of its highest.", "peak_stress_over_modulus_under_this_load_r2SCAN": 0.18, "unstrained_crystal": {"space_group": "F-43m (216)", "conventional_cell_to_which_the_indices_refer": {"r2SCAN": {"a_ang": 6.135}, "PBEsol": {"a_ang": 6.113}, "RPBE": {"a_ang": 6.283}}, "modulus_under_this_load_from_the_elastic_constants_r2SCAN_GPa": 43, "the_same_from_a_parabola_through_the_path's_first_three_points_r2SCAN_GPa": 43, "structure_r2SCAN": {"cell_ang": [[0.0, 3.068, 3.068], [3.068, 0.0, 3.068], [3.068, 3.068, 0.0]], "atoms_ang": ["Ga 0.000 0.000 0.000", "Sb 1.534 1.534 1.534"]}}, "path_r2SCAN": {"columns": ["strain_percent", "stress_GPa", "energy_meV_per_atom", "volume_change_percent", "strain_along_z_percent", "the_Ga–Sb_bond_that_stretches_most_ang", "gap_eV"], "rows": ["0.0 | 0.0 | 0.0 | 0.0 | 0.0 | 2.657 | 0.38", "1.4 | 0.61 | 0.8 | 0.0 | 0.0 | 2.662 | 0.32", "3.5 | 1.52 | 4.8 | 0.1 | 0.1 | 2.672 | 0.23", "7.0 | 3.0 | 19.1 | 0.1 | 0.5 | 2.688 | 0.0", "10.5 | 4.37 | 42.5 | 0.3 | 1.1 | 2.707 | 0.0", "14.0 | 5.66 | 74.2 | 0.4 | 1.8 | 2.726 | 0.0", "17.5 | 6.66 | 113.0 | 0.6 | 2.6 | 2.745 | 0.0", "21.0 | 7.27 | 156.7 | 0.3 | 3.3 | 2.758 | 0.0", "24.5 | 7.8 | 203.6 | -0.1 | 3.8 | 2.769 | 0.0", "28.0 | 7.62 | 251.0 | -0.9 | 3.8 | 2.773 | 0.0", "31.5 | 6.28 | 292.9 | -2.4 | 2.3 | 2.762 | 0.0"]}, "tests_of_stability_r2SCAN": {"columns": ["strain_percent", "lowest_phonon", "stiffness_of_the_softest_long_wave_GPa"], "rows": ["24.5 | 1.38 THz at q = (1, 0, 0) | 0.1"]}, "path_PBEsol_strain_percent_and_stress_GPa": "0.0 0.0; 1.4 0.56; 3.5 1.38; 7.0 2.68; 10.5 3.92; 14.0 4.96; 17.5 5.58; 21.0 6.05; 22.6 6.11; 24.5 6.03; 28.0 5.29", "path_RPBE_strain_percent_and_stress_GPa": "0.0 0.0; 1.4 0.48; 3.5 1.22; 7.0 2.37; 10.5 3.49; 14.0 4.45; 17.5 5.24; 21.0 5.95; 22.8 6.15; 24.5 6.21; 26.2 6.14; 28.0 5.9", "at_the_highest_stress_r2SCAN": {"space_group": "C2 (5)", "stresses_xx_yy_zz_yz_xz_xy_GPa_tension_positive": [0.0, -0.01, 0.0, 0.0, 7.8, 0.0], "bonds_in_the_cell_with_their_lengths_unstrained_and_here_ang": ["2 Ga–Sb: 2.66 to 2.77", "2 Ga–Sb: 2.66 to 2.62"], "structure": {"cell_ang": [[0.752, 2.996, 3.185], [3.774, 0.0, 3.185], [3.022, 2.996, 0.0]], "atoms_ang": ["Ga 0.000 0.122 0.000", "Sb 1.887 1.376 1.593"]}}, "gaps_there_on_HSE06's_mesh_eV": {"HSE06": 0.0, "r2SCAN": 0.0}, "notes_on_the_results": {"doubts": ["HSE06's estimate is rough, since on its coarser k-mesh the same estimate of r²SCAN's own stress is 25% off."]}, "run_times": ["r²SCAN relaxation of the crystal, in VASP (2 atoms): 235 s on 16 vCPUs (AMD EPYC).", "r²SCAN relaxations along the path, in VASP, 4 runs (2 atoms): 1,350 to 1,763 s each on 16 vCPUs (AMD EPYC).", "r²SCAN single point at the peak, and a trial of moments, in VASP (2 atoms): 723 s on 16 vCPUs (AMD EPYC).", "HSE06 single point at the peak, in VASP (2 atoms): 1,385 s on 32 vCPUs (AMD EPYC).", "r²SCAN single point at the peak, in VASP (2 atoms): 53 s on 16 vCPUs (Intel Xeon).", "r²SCAN phonons and stiffness of the unstrained crystal, in VASP (32 atoms): 6,868 s on 32 vCPUs (Intel Xeon).", "r²SCAN phonons and stiffness of the strained crystal, in VASP (8 atoms): 3,909 s on 32 vCPUs (AMD EPYC).", "PBEsol relaxation of the crystal, in VASP (2 atoms): 38 s on 16 vCPUs (AMD EPYC).", "PBEsol relaxations along the path, in VASP, 2 runs (2 atoms): 294 to 1,207 s each on 16 vCPUs (AMD EPYC, Intel Xeon).", "RPBE relaxation of the crystal, in VASP (2 atoms): 53 s on 16 vCPUs (AMD EPYC).", "RPBE relaxations along the path, in VASP, 2 runs (2 atoms): 404 to 1,293 s each on 16 vCPUs (AMD EPYC, Intel Xeon)."]}